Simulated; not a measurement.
{"series": "Wet etching by H₃O⁺ (hydrolysis), with 3 further water molecules: A bond at a corner of a ten-atom cage cut from silicon and capped with H, as on a (111) face", "what_changes": "the centre's groups", "about": "These values are gathered from the members' own records, and the series may have further members that aren't given here. A pair of members is compared in the methods that have both. The methods disagree on it if two put it in opposite orders, each by more than any stated margin, and it's otherwise too close to tell if one is within that margin. Signs are counted likewise. A percentage is null where the mean size is within the margin. Agreement between methods doesn't show that they're right.", "quantities": [{"quantity": "the free-energy barrier at 25 °C, in kJ/mol, as the largest rise from the separate reactants, their complex or an intermediate", "methods_and_checks": ["Each cluster is a free molecule, whose name gives the bond that breaks after a dash, or as atoms 1 and 2 of its SMILES, and one step's rate isn't a film's etch rate. The functionals' values are def2-TZVPD single points by PySCF 2.15.1, in SMD water unless another continuum is named, on B3LYP-D4's structures, which a learned potential proposed, and with B3LYP-D4's vibrations. Any CCSD(T) is Psi4 1.11's DLPNO, with MP2's correction to the basis limit and ωB97M-V's solvation. The separate reactants are the cluster alone, and the etchant with its waters, each at 1 mol/L but for water, which is pure. Every method's barrier is along the path whose top is the lowest found by ωB97M-V, though it may start from a minimum beside that path, and every method's highest free energy is on that same path, which needn't be the lowest by the other methods. These calculations missed their check against measurements. ωB97M-V's barriers are 13 kJ/mol (17%) off on average for molecules in water, and order 49 of 53 clearly different pairs rightly, but its differences are about as far off as the measured ones are large. Against films' etch rates it's 27 kJ/mol (30%) off for Si, Ge and their compounds, and 44 (54%) too low for metals' oxides. It orders only 24 of 35 clear pairs of films rightly, and wrongly makes nitride faster than silica in dilute HF, and Ge slower than Si in H₂O₂.", "H₃O⁺ has to stay beside the bond, and one of its own few waters attacks, so its barrier is probably higher than in a bath. ", "Water's own path also runs in such a bath, so a barrier above water's doesn't mean that this etchant slows the step."], "members": [{"member": "SiH–Si at a corner of a ten-atom cage cut from silicon and capped with H, as on a (111) face", "note": "Direct.", "PBE0-D3(BJ)": 195.3, "r²SCAN-D4": 190.9, "LC-ωPBE-D3(BJ)": 205.1, "ωB97M-V in C-PCM": 204.3}, {"member": "Si(OH)–Si at a corner of a ten-atom cage cut from silicon and capped with H, as on a (111) face", "note": "Direct.", "PBE0-D3(BJ)": 155.7, "r²SCAN-D4": 152.0, "LC-ωPBE-D3(BJ)": 173.3, "ωB97M-V in C-PCM": 176.5}, {"member": "SiF–Si at a corner of a ten-atom cage cut from silicon and capped with H, as on a (111) face", "note": "Associative. Its record lists a doubt.", "PBE0-D3(BJ)": 165.9, "r²SCAN-D4": 162.3, "LC-ωPBE-D3(BJ)": 185.9, "ωB97M-V in C-PCM": 193.2}]}, {"quantity": "the path's highest free energy above the separate reactants at 25 °C, in kJ/mol", "methods_and_checks": ["Each cluster is a free molecule, whose name gives the bond that breaks after a dash, or as atoms 1 and 2 of its SMILES, and one step's rate isn't a film's etch rate. The functionals' values are def2-TZVPD single points by PySCF 2.15.1, in SMD water unless another continuum is named, on B3LYP-D4's structures, which a learned potential proposed, and with B3LYP-D4's vibrations. Any CCSD(T) is Psi4 1.11's DLPNO, with MP2's correction to the basis limit and ωB97M-V's solvation. The separate reactants are the cluster alone, and the etchant with its waters, each at 1 mol/L but for water, which is pure. Every method's barrier is along the path whose top is the lowest found by ωB97M-V, though it may start from a minimum beside that path, and every method's highest free energy is on that same path, which needn't be the lowest by the other methods. These calculations missed their check against measurements. ωB97M-V's barriers are 13 kJ/mol (17%) off on average for molecules in water, and order 49 of 53 clearly different pairs rightly, but its differences are about as far off as the measured ones are large. Against films' etch rates it's 27 kJ/mol (30%) off for Si, Ge and their compounds, and 44 (54%) too low for metals' oxides. It orders only 24 of 35 clear pairs of films rightly, and wrongly makes nitride faster than silica in dilute HF, and Ge slower than Si in H₂O₂.", "H₃O⁺ has to stay beside the bond, and one of its own few waters attacks, so its barrier is probably higher than in a bath. ", "Water's own path also runs in such a bath, so a barrier above water's doesn't mean that this etchant slows the step."], "members": [{"member": "SiH–Si at a corner of a ten-atom cage cut from silicon and capped with H, as on a (111) face", "PBE0-D3(BJ)": 195.3, "r²SCAN-D4": 190.9, "LC-ωPBE-D3(BJ)": 205.1, "ωB97M-V in C-PCM": 204.3}, {"member": "Si(OH)–Si at a corner of a ten-atom cage cut from silicon and capped with H, as on a (111) face", "PBE0-D3(BJ)": 155.7, "r²SCAN-D4": 152.0, "LC-ωPBE-D3(BJ)": 173.3, "ωB97M-V in C-PCM": 176.5}, {"member": "SiF–Si at a corner of a ten-atom cage cut from silicon and capped with H, as on a (111) face", "PBE0-D3(BJ)": 165.9, "r²SCAN-D4": 162.3, "LC-ωPBE-D3(BJ)": 185.9, "ωB97M-V in C-PCM": 193.2}]}]}